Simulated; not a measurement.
{"series": "Fe clusters on bare TiN(111), ending in Ti", "what_changes": "the number of atoms", "about": "These values are gathered from the members' own records, and the series may have further members that aren't given here. A pair of members is compared in the methods that have both. The methods disagree on it if two put it in opposite orders, each by more than any stated margin, and it's otherwise too close to tell if one is within that margin. Signs are counted likewise. A percentage is null where the mean size is within the margin. Agreement between methods doesn't show that they're right.", "quantities": [{"quantity": "binding of the last atom, against a lone adatom, in eV", "methods_and_checks": ["Slab DFT in our DFT code, on the lowest flat and heaped clusters that a search with learned potentials and DFT found. Each semilocal method relaxed those, and any hybrid's or VASP's values are single points. A positive binding is a gain. One that breaks or much stretches a bond of the slab counts as reacted, and is used only where no other was found, or where most clusters react. A cluster is heaped if an atom sits on top of others, or stands over 1.2 Å above one and clearly further from the slab, so an upright one counts. Any other is called flat, and can be tilted, puckered or even three-dimensional. Either may be a saddle. This method missed our own marks against measurements. In r²SCAN+rVV10, dimers' binding on metals had a median error of 47% (0.09 eV; always guessing the measured median gives 34%), too strong in 6 of 14, with the right sign in 10 of 11 changes over 0.1 eV. Lone atoms' binding, nearly all on metals, had a median error of 26% (0.53 eV; always guessing the measured median gives 15%), too strong in 21 of 26, with the right sign in 48 of 62 changes over 0.1 eV. Whether the flat cluster of six is the lower gave the observed wetting in 50 of 59 pairs, and wrongly said 'wets' in 9 and 'does not wet' in 0, while guessing that metals alone are wetted gets 50. No nitride, silica or passivated face was among these. The search can miss a form's lowest cluster, and the slab, its mesh or a sheet's cell can be too small. A search of twice the effort from another seed, on 25 random pairs whose surface mostly stays intact, ended over 0.1 eV lower for 8 of 129 structures and as much higher for 1 (by at most 1.2 eV, or 11% of that one's binding against free atoms). It found 6 forms that the first hadn't, and missed 3. With a denser mesh (and a metal one layer thicker) or a wider sheet, the binding per atom of 12 clusters of four against free atoms moved by at most 0.09 eV (2%). Heaped less flat moved by at most 0.11 eV (10% of its mean size), but for one case whose new search missed the lowest heap, by 2.0 eV."], "members": [{"member": "2 atoms", "note": "Its own record lists doubts.", "PBEsol": 0.37, "r²SCAN+rVV10": 0.26, "RPBE": 0.26}, {"member": "3 atoms", "note": "Its own record lists doubts.", "PBEsol": 0.54, "r²SCAN+rVV10": 0.67, "RPBE": 0.47}, {"member": "4 atoms", "note": "Its own record lists doubts.", "PBEsol": 0.51, "r²SCAN+rVV10": 0.44, "RPBE": 0.36}, {"member": "5 atoms", "note": "Its own record lists doubts.", "PBEsol": 0.64, "r²SCAN+rVV10": 0.56, "RPBE": 0.45}, {"member": "6 atoms", "note": "Its own record lists doubts.", "PBEsol": 0.62, "r²SCAN+rVV10": 0.55, "RPBE": 0.45}], "agreement": {"margin": 0.05, "r²SCAN+rVV10 against PBEsol": {"on_each_member's_sign": {"agree": 5, "disagree": 0}, "on_each_pair's_order": {"agree": 6, "disagree": 2, "too_close_to_tell": 2}, "mean_difference": -0.04, "mean_absolute_difference_as_percent_of_the_mean_size": 17.2, "mean_absolute_difference_in_changes_between_members_as_percent_of_their_mean_size": 75.4}, "RPBE against PBEsol": {"on_each_member's_sign": {"agree": 5, "disagree": 0}, "on_each_pair's_order": {"agree": 6, "disagree": 0, "too_close_to_tell": 4}, "mean_difference": -0.138, "mean_absolute_difference_as_percent_of_the_mean_size": 25.7, "mean_absolute_difference_in_changes_between_members_as_percent_of_their_mean_size": 46.2}}}, {"quantity": "energy per atom over the bulk metal, in eV", "methods_and_checks": ["Slab DFT in our DFT code, on the lowest flat and heaped clusters that a search with learned potentials and DFT found. Each semilocal method relaxed those, and any hybrid's or VASP's values are single points. A positive binding is a gain. One that breaks or much stretches a bond of the slab counts as reacted, and is used only where no other was found, or where most clusters react. A cluster is heaped if an atom sits on top of others, or stands over 1.2 Å above one and clearly further from the slab, so an upright one counts. Any other is called flat, and can be tilted, puckered or even three-dimensional. Either may be a saddle. This method missed our own marks against measurements. In r²SCAN+rVV10, dimers' binding on metals had a median error of 47% (0.09 eV; always guessing the measured median gives 34%), too strong in 6 of 14, with the right sign in 10 of 11 changes over 0.1 eV. Lone atoms' binding, nearly all on metals, had a median error of 26% (0.53 eV; always guessing the measured median gives 15%), too strong in 21 of 26, with the right sign in 48 of 62 changes over 0.1 eV. Whether the flat cluster of six is the lower gave the observed wetting in 50 of 59 pairs, and wrongly said 'wets' in 9 and 'does not wet' in 0, while guessing that metals alone are wetted gets 50. No nitride, silica or passivated face was among these. The search can miss a form's lowest cluster, and the slab, its mesh or a sheet's cell can be too small. A search of twice the effort from another seed, on 25 random pairs whose surface mostly stays intact, ended over 0.1 eV lower for 8 of 129 structures and as much higher for 1 (by at most 1.2 eV, or 11% of that one's binding against free atoms). It found 6 forms that the first hadn't, and missed 3. With a denser mesh (and a metal one layer thicker) or a wider sheet, the binding per atom of 12 clusters of four against free atoms moved by at most 0.09 eV (2%). Heaped less flat moved by at most 0.11 eV (10% of its mean size), but for one case whose new search missed the lowest heap, by 2.0 eV."], "members": [{"member": "2 atoms", "note": "Its own record lists doubts.", "PBEsol": 0.79, "r²SCAN+rVV10": 0.81, "RPBE": 0.52}, {"member": "3 atoms", "note": "Its own record lists doubts.", "PBEsol": 0.67, "r²SCAN+rVV10": 0.63, "RPBE": 0.4}, {"member": "4 atoms", "note": "Its own record lists doubts.", "PBEsol": 0.62, "r²SCAN+rVV10": 0.6, "RPBE": 0.37}, {"member": "5 atoms", "note": "Its own record lists doubts.", "PBEsol": 0.56, "r²SCAN+rVV10": 0.55, "RPBE": 0.34}, {"member": "6 atoms", "note": "Its own record lists doubts.", "PBEsol": 0.53, "r²SCAN+rVV10": 0.53, "RPBE": 0.31}], "agreement": {"margin": 0.04, "r²SCAN+rVV10 against PBEsol": {"on_each_member's_sign": {"agree": 5, "disagree": 0}, "on_each_pair's_order": {"agree": 8, "disagree": 0, "too_close_to_tell": 2}, "mean_difference": -0.01, "mean_absolute_difference_as_percent_of_the_mean_size": 2.8, "mean_absolute_difference_in_changes_between_members_as_percent_of_their_mean_size": 22.2}, "RPBE against PBEsol": {"on_each_member's_sign": {"agree": 5, "disagree": 0}, "on_each_pair's_order": {"agree": 7, "disagree": 0, "too_close_to_tell": 3}, "mean_difference": -0.246, "mean_absolute_difference_as_percent_of_the_mean_size": 38.8, "mean_absolute_difference_in_changes_between_members_as_percent_of_their_mean_size": 23.8}}}, {"quantity": "heaped less flat, for the whole cluster (positive if flat is lower), in eV", "methods_and_checks": ["Slab DFT in our DFT code, on the lowest flat and heaped clusters that a search with learned potentials and DFT found. Each semilocal method relaxed those, and any hybrid's or VASP's values are single points. A positive binding is a gain. One that breaks or much stretches a bond of the slab counts as reacted, and is used only where no other was found, or where most clusters react. A cluster is heaped if an atom sits on top of others, or stands over 1.2 Å above one and clearly further from the slab, so an upright one counts. Any other is called flat, and can be tilted, puckered or even three-dimensional. Either may be a saddle. This method missed our own marks against measurements. In r²SCAN+rVV10, dimers' binding on metals had a median error of 47% (0.09 eV; always guessing the measured median gives 34%), too strong in 6 of 14, with the right sign in 10 of 11 changes over 0.1 eV. Lone atoms' binding, nearly all on metals, had a median error of 26% (0.53 eV; always guessing the measured median gives 15%), too strong in 21 of 26, with the right sign in 48 of 62 changes over 0.1 eV. Whether the flat cluster of six is the lower gave the observed wetting in 50 of 59 pairs, and wrongly said 'wets' in 9 and 'does not wet' in 0, while guessing that metals alone are wetted gets 50. No nitride, silica or passivated face was among these. The search can miss a form's lowest cluster, and the slab, its mesh or a sheet's cell can be too small. A search of twice the effort from another seed, on 25 random pairs whose surface mostly stays intact, ended over 0.1 eV lower for 8 of 129 structures and as much higher for 1 (by at most 1.2 eV, or 11% of that one's binding against free atoms). It found 6 forms that the first hadn't, and missed 3. With a denser mesh (and a metal one layer thicker) or a wider sheet, the binding per atom of 12 clusters of four against free atoms moved by at most 0.09 eV (2%). Heaped less flat moved by at most 0.11 eV (10% of its mean size), but for one case whose new search missed the lowest heap, by 2.0 eV."], "members": [{"member": "4 atoms", "note": "Its own record lists doubts.", "PBEsol": 1.47, "r²SCAN+rVV10": 1.28, "RPBE": 1.22}, {"member": "5 atoms", "note": "Its own record lists doubts.", "PBEsol": 1.31, "r²SCAN+rVV10": 1.09, "RPBE": 1.03}, {"member": "6 atoms", "note": "Its own record lists doubts.", "PBEsol": 0.43, "r²SCAN+rVV10": 0.23, "RPBE": 0.34}], "agreement": {"margin": 0.05, "r²SCAN+rVV10 against PBEsol": {"on_each_member's_sign": {"agree": 3, "disagree": 0}, "on_each_pair's_order": {"agree": 3, "disagree": 0}, "mean_difference": -0.203, "mean_absolute_difference_as_percent_of_the_mean_size": 19.0, "mean_absolute_difference_in_changes_between_members_as_percent_of_their_mean_size": 2.9}, "RPBE against PBEsol": {"on_each_member's_sign": {"agree": 3, "disagree": 0}, "on_each_pair's_order": {"agree": 3, "disagree": 0}, "mean_difference": -0.207, "mean_absolute_difference_as_percent_of_the_mean_size": 19.3, "mean_absolute_difference_in_changes_between_members_as_percent_of_their_mean_size": 18.3}}}]}